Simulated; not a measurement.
{"series": "Pairs of Ti on a site of Al with a defect on a site of Al in wurtzite AlN, at the charge -1", "what_changes": "the partner", "about": "These values are gathered from the members' own records, and the series may have further members that aren't given here. A pair of members is compared in the methods that have both. The methods disagree on it if two put it in opposite orders, each by more than any stated margin, and it's otherwise too close to tell if one is within that margin. Signs are counted likewise. A percentage is null where the mean size is within the margin. Agreement between methods doesn't show that they're right.", "quantities": [{"quantity": "the relaxation volume with the Fermi level tied to the valence band's edge, in Å³", "methods_and_checks": ["Plane-wave PAW DFT, from supercells' stresses, with each method on its own lattice. Against measurements, and as a share of their mean size, HSE06 missed the volumes of 12 dopants in Si, Ge, GaAs and diamond by 20% on average, the pressure shifts of 16 levels in Si, Ge, GaAs and InP by 19%, and the traceless dipoles of 6 defects in Si and diamond by 26%, with every clear sign right. Most of those levels' shifts are largely the band's own. No other host was checked, and so no oxide or nitride."], "members": [{"member": "Be on a site of Al", "HSE06": 0.4, "DD-r²SCAN": 0.8, "r²SCAN": 0.3}, {"member": "Ca on a site of Al", "HSE06": 17.5, "DD-r²SCAN": 17.6, "r²SCAN": 17.3}, {"member": "Ge on a site of Al", "HSE06": 11.4, "DD-r²SCAN": 11.4, "r²SCAN": 11.3}, {"member": "Hf on a site of Al", "HSE06": 16.2, "DD-r²SCAN": 16.6, "r²SCAN": 15.9}, {"member": "Li on a site of Al", "HSE06": 5.1, "DD-r²SCAN": 5.2, "r²SCAN": 5.2}, {"member": "Mg on a site of Al", "HSE06": 9.6, "DD-r²SCAN": 9.7, "r²SCAN": 9.4, "HSEsol": 9.1}, {"member": "Sc on a site of Al", "HSE06": 13.4, "DD-r²SCAN": 13.8, "r²SCAN": 13.1}, {"member": "Si on a site of Al", "HSE06": 5.4, "DD-r²SCAN": 5.7, "r²SCAN": 5.2}, {"member": "Y on a site of Al", "HSE06": 18.6, "DD-r²SCAN": 19.2, "r²SCAN": 18.5}, {"member": "Zn on a site of Al", "HSE06": 8.8, "DD-r²SCAN": 8.8, "r²SCAN": 8.4}, {"member": "Zr on a site of Al", "HSE06": 14.0, "DD-r²SCAN": 14.6, "r²SCAN": 14.3}], "agreement": {"margin": 0.7, "all methods": {"on_each_member's_sign": {"agree": 10, "disagree": 0, "too_close_to_tell": 1}, "on_each_pair's_order": {"agree": 53, "disagree": 0, "too_close_to_tell": 2}}, "DD-r²SCAN against HSE06": {"on_each_member's_sign": {"agree": 10, "disagree": 0, "too_close_to_tell": 1}, "on_each_pair's_order": {"agree": 53, "disagree": 0, "too_close_to_tell": 2}, "mean_difference": 0.273, "mean_absolute_difference_as_percent_of_the_mean_size": 2.5, "mean_absolute_difference_in_changes_between_members_as_percent_of_their_mean_size": 3.8}, "r²SCAN against HSE06": {"on_each_member's_sign": {"agree": 10, "disagree": 0, "too_close_to_tell": 1}, "on_each_pair's_order": {"agree": 53, "disagree": 0, "too_close_to_tell": 2}, "mean_difference": -0.136, "mean_absolute_difference_as_percent_of_the_mean_size": 1.9, "mean_absolute_difference_in_changes_between_members_as_percent_of_their_mean_size": 3.2}}}]}